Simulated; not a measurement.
{"property": "wetting of a surface by a metal: the energies of its first pseudomorphic layers", "metal": "Rh", "substrate": "Cu(111)", "series": ["Whole layers on Cu(111), by the metal", "Whole layers of Rh, by the substrate"], "slab": "The slab was cut from the bulk crystal, and its lowest 2 atoms are held. Its cell has 8 atoms.", "method": "Plane-wave PAW DFT, with a dipole correction, a 19×19 k-mesh and 0.15 eV of Gaussian smearing, from which the energies are extrapolated to none. r²SCAN+rVV10 (cutoff 450 eV) chose the structures. PBEsol (420 eV), rev-vdW-DF2 (420 eV) and RPBE (420 eV) relaxed those again wherever they give a value, with no wider search. Each of these has its own lattice constant. In the DFT code each final energy had a search for lower electronic states with collinear spins, which doesn't try every magnetic order. There is no spin–orbit, zero-point or thermal term, and no vibrations were calculated. The free atom is in each method's lowest state, which needn't be the real atom's.", "search": "Each layer has one atom in the face's smallest cell. It was relaxed from each deep hollow of the best stack so far. Each method then relaxed the best again from a shifted start with no symmetry, while the other places may be saddles. The buried layer began as the first, with its atom and the substrate's top one swapped. The face's smallest cell allows nothing with a longer period, such as a slightly denser or looser layer, a dislocation, a ripple, or an alloy or antiferromagnetic order within a layer, any of which could lie lower. The clean face is unreconstructed too, which favours wetting where the real one reconstructs.", "definitions": "A layer's energy is the best stack's with it less the best without it, for each atom, over the unstrained bulk metal. If the first is negative, a whole layer is lower than large islands on this bare surface, so the metal wets it in equilibrium. If it's positive, this pseudomorphic layer alone doesn't wet.", "known_errors": "This method missed our own mark against measurements. In r²SCAN+rVV10 the first layer's sign gave the observed growth in 29 of 35 pairs, and wrongly said 'wets' in 1 and 'does not wet' in 5, while guessing that metals alone are wetted gets 29. Most of the latter misses are cobalt's. Real growth needn't be in equilibrium, and no nitride or carbide was among those pairs. On twelve of their own faces, metals' layers, which should be zero, were within 0.04 eV of it (about 1% of their cohesive energies). The smallest cell can hold a layer that isn't stable. Growing a stack layer by layer can miss a lower one. ", "layers'_energies_over_the_bulk_metal_eV": {"layer 1": {"r²SCAN+rVV10": 0.38, "PBEsol": 0.4, "rev-vdW-DF2": 0.4, "RPBE": 0.31}, "layer 2": {"r²SCAN+rVV10": 0.34, "PBEsol": 0.29, "rev-vdW-DF2": 0.25, "RPBE": 0.19}, "layer 3": {"r²SCAN+rVV10": 0.29, "PBEsol": 0.27, "rev-vdW-DF2": 0.22, "RPBE": 0.16}}, "agreement_on_the_sign": {"layer 1": "all 4 methods agree", "layer 2": "all 4 methods agree", "layer 3": "all 4 methods agree"}, "first_layer's_change_of_the_surface_energy_J_per_m2": {"r²SCAN+rVV10": 1.12, "PBEsol": 1.16, "rev-vdW-DF2": 1.13, "RPBE": 0.85}, "first_layer's_binding_against_free_atoms_eV": {"r²SCAN+rVV10": 5.4, "PBEsol": 6.28, "rev-vdW-DF2": 5.71, "RPBE": 4.67}, "first_layer_buried_under_the_substrate's_top_layer_over_lying_on_it_eV": {"r²SCAN+rVV10": -0.02, "PBEsol": -0.05, "rev-vdW-DF2": -0.09, "RPBE": -0.07}, "free_atom's_unpaired_electrons": {"r²SCAN+rVV10": 3.0, "PBEsol": 3.0, "rev-vdW-DF2": 3.0, "RPBE": 3.0}, "bulk_metal_cohesive_energy_eV": {"r²SCAN+rVV10": 5.79, "PBEsol": 6.68, "rev-vdW-DF2": 6.11, "RPBE": 4.99}, "in_r²SCAN+rVV10": {"surface_cell_ang": [[2.518, 0.0], [1.259, 2.18]], "bulk_metal": "fcc, with a = 3.788 Å", "principal_strains_of_the_layers_percent": {"against its own fcc (111)": [-6.0, -6.0]}, "clean_slab": {"work_function_eV": 4.95}, "with 1 layer": {"neighbours_beneath_from_the_first_layer_up": ["3 Cu at 2.61 Å, and straight above Cu at a depth of 6.28 Å"], "top_layer's_other_places_over_this_one_eV": {"3 Cu at 2.62 Å, and straight above Cu at a depth of 4.23 Å": 0.0}, "bader_charges_from_the_first_layer_up_e": [-0.11], "Hirshfeld_moments_from_the_first_layer_up_muB": [0.65], "top_layer's_d_band_centre_within_-10_to_8_eV_of_the_Fermi_level_eV": -2.09, "work_function_eV": 5.59, "atoms_ang": ["Cu 1.259 0.727 2.000", "Cu 2.518 1.454 4.056", "Cu 0.000 0.000 6.107", "Cu 1.259 0.727 8.166", "Cu 2.518 1.454 10.223", "Cu 0.000 0.000 12.283", "Cu 1.260 0.727 14.338", "Cu 2.519 1.454 16.394", "Rh 3.778 2.181 18.566"]}, "with 2 layers": {"neighbours_beneath_from_the_first_layer_up": ["2 Cu at 2.63 Å and 1 Cu at 2.64 Å, and straight above Cu at a depth of 6.30 Å", "1 Rh at 2.67 Å and 2 Rh at 2.68 Å, and straight above Cu at a depth of 4.44 Å"], "top_layer's_other_places_over_this_one_eV": {"3 Rh at 2.67 Å, and straight above Cu at a depth of 6.49 Å": 0.0}, "bader_charges_from_the_first_layer_up_e": [-0.06, -0.02], "Hirshfeld_moments_from_the_first_layer_up_muB": [0.0, 0.0], "top_layer's_d_band_centre_within_-10_to_8_eV_of_the_Fermi_level_eV": -2.28, "work_function_eV": 5.34, "atoms_ang": ["Cu 1.259 0.727 2.000", "Cu 2.518 1.454 4.056", "Cu 0.000 -0.002 6.106", "Cu 1.258 0.723 8.163", "Cu 2.517 1.448 10.217", "Cu -0.001 -0.008 12.276", "Cu 1.258 0.718 14.332", "Cu 2.516 1.442 16.381", "Rh 3.774 2.164 18.578", "Rh 6.292 3.617 20.825"]}, "with 3 layers": {"neighbours_beneath_from_the_first_layer_up": ["3 Cu at 2.64 Å, and straight above Cu at a depth of 6.31 Å", "3 Rh at 2.69 Å, and straight above Cu at a depth of 4.47 Å", "3 Rh at 2.68 Å, and straight above Cu at a depth of 8.77 Å"], "top_layer's_other_places_over_this_one_eV": {"3 Rh at 2.69 Å, and straight above Rh at a depth of 4.55 Å": 0.02}, "bader_charges_from_the_first_layer_up_e": [-0.08, 0.04, -0.03], "Hirshfeld_moments_from_the_first_layer_up_muB": [0.22, 0.19, 0.39], "top_layer's_d_band_centre_within_-10_to_8_eV_of_the_Fermi_level_eV": -2.25, "work_function_eV": 5.35, "atoms_ang": ["Cu 1.259 0.727 2.000", "Cu 2.518 1.454 4.056", "Cu 0.000 0.001 6.107", "Cu 1.258 0.728 8.165", "Cu 2.516 1.456 10.221", "Cu -0.002 0.003 12.281", "Cu 1.256 0.730 14.337", "Cu 2.515 1.458 16.384", "Rh 3.773 2.185 18.587", "Rh 6.290 3.639 20.855", "Rh 8.808 5.092 23.108"]}, "with the buried layer": {"top_atoms_ang": ["Cu 0.001 -0.001 12.281", "Cu 1.260 0.726 14.324", "Rh 2.519 1.453 16.519", "Cu 3.777 2.179 18.700"]}}, "run_times": ["r²SCAN+rVV10 relaxation of a bulk metal in the DFT code, 2 runs (1 atoms): 8 to 9 s each on 8 vCPUs (AMD EPYC).", "r²SCAN+rVV10 relaxation of a clean slab (8 atoms): 64 s on 16 vCPUs (AMD EPYC).", "r²SCAN+rVV10 relaxation of whole layers, with the search for lower states, in the DFT code, 8 runs (9 to 11 atoms): 185 to 953 s each on 8 vCPUs (AMD EPYC).", "r²SCAN+rVV10 relaxation of whole layers from a shifted start, with no symmetry, in the DFT code, 4 runs (9 to 11 atoms): 72 to 224 s each on 8 vCPUs (AMD EPYC).", "PBEsol relaxation of a bulk metal in the DFT code, 2 runs (1 atoms): 7 to 8 s each on 8 vCPUs (AMD EPYC).", "PBEsol relaxation of a clean slab (8 atoms): 4 s on 16 vCPUs (AMD EPYC).", "PBEsol relaxation of whole layers, with the search for lower states, in the DFT code, 4 runs (9 to 11 atoms): 90 to 183 s each on 8 vCPUs (AMD EPYC).", "PBEsol relaxation of whole layers from a shifted start, with no symmetry, in the DFT code, 4 runs (9 to 11 atoms): 27 to 169 s each on 8 vCPUs (AMD EPYC).", "rev-vdW-DF2 relaxation of a bulk metal in the DFT code, 2 runs (1 atoms): 8 s each on 8 vCPUs (AMD EPYC).", "rev-vdW-DF2 relaxation of a clean slab (8 atoms): 5 s on 16 vCPUs (AMD EPYC).", "rev-vdW-DF2 relaxation of whole layers, with the search for lower states, in the DFT code, 4 runs (9 to 11 atoms): 94 to 148 s each on 8 vCPUs (AMD EPYC).", "rev-vdW-DF2 relaxation of whole layers from a shifted start, with no symmetry, in the DFT code, 4 runs (9 to 11 atoms): 30 to 109 s each on 8 vCPUs (AMD EPYC).", "RPBE relaxation of a bulk metal in the DFT code, 2 runs (1 atoms): 6 to 8 s each on 8 vCPUs (AMD EPYC).", "RPBE relaxation of a clean slab (8 atoms): 4 s on 16 vCPUs (AMD EPYC).", "RPBE relaxation of whole layers, with the search for lower states, in the DFT code, 4 runs (9 to 11 atoms): 108 to 155 s each on 8 vCPUs (AMD EPYC).", "RPBE relaxation of whole layers from a shifted start, with no symmetry, in the DFT code, 4 runs (9 to 11 atoms): 29 to 117 s each on 8 vCPUs (AMD EPYC).", "r²SCAN+rVV10 single point of a clean slab, with the search for lower states, in the DFT code (8 atoms): 57 s on 16 vCPUs (AMD EPYC).", "r²SCAN+rVV10 states of a free atom in the DFT code (1 atoms): 35 s on 8 vCPUs (AMD EPYC).", "PBEsol single point of a clean slab, with the search for lower states, in the DFT code (8 atoms): 31 s on 16 vCPUs (AMD EPYC).", "PBEsol states of a free atom in the DFT code (1 atoms): 15 s on 8 vCPUs (AMD EPYC).", "rev-vdW-DF2 single point of a clean slab, with the search for lower states, in the DFT code (8 atoms): 34 s on 16 vCPUs (AMD EPYC).", "rev-vdW-DF2 states of a free atom in the DFT code (1 atoms): 26 s on 8 vCPUs (AMD EPYC).", "RPBE single point of a clean slab, with the search for lower states, in the DFT code (8 atoms): 32 s on 16 vCPUs (AMD EPYC).", "RPBE states of a free atom in the DFT code (1 atoms): 13 s on 8 vCPUs (AMD EPYC)."]}